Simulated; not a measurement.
{"property": "nucleation of a metal on a surface: a small cluster, flat against heaped", "metal": "Sb", "atoms": 3, "substrate": "monolayer 1T-HfS₂", "series": ["Sb clusters on monolayer 1T-HfS₂, by the number of atoms", "Clusters of 3 atoms on monolayer 1T-HfS₂, by the metal", "Clusters of 3 Sb atoms, by the substrate"], "slab": "It's one free-standing layer. Its cell has 48 atoms.", "method": "Plane-wave PAW DFT, with a dipole correction, a 2×2 k-mesh and 0.03 eV of Gaussian smearing, from which the energies are extrapolated to none. r²SCAN+rVV10 (cutoff 450 eV) chose the structures. PBEsol (420 eV) and rev-vdW-DF2 (420 eV) relaxed those again wherever they give a value, with no wider search. Each of these has its own lattice constant. In the DFT code each final energy had a search for lower electronic states with collinear spins, which doesn't try every magnetic order. There is no spin–orbit, zero-point or thermal term, and no vibrations were calculated. The free atom is in each method's lowest state, which needn't be the real atom's.", "search": "The learned potentials PET-MAD-S v1.6.0 and PET-OMat-S v1.0.0 (with D3) and a third one relaxed 390 random, grown and altered starts, and any that split or came within 4.3 Å of its periodic image was dropped. r²SCAN+rVV10 at 450 eV on a 1×1 k-mesh shifted off Γ began to relax 13 of their low structures, and went on with 6, of which 3 had the full settings. A potential also chose some of the relaxations' steps, but every structure here ends on DFT's own forces (at most 0.06 eV/Å, or 0.08 in the other relaxed methods). In PBEsol the lone adatom is a lower one, at another site or spin than the one that is printed, from a separate search for its diffusion in the same cell. The clusters had no such search, so that is left out of the agreement on the binding's sign.", "definitions": "A cluster is heaped if an atom sits on top of others, or stands over 1.2 Å above one and clearly further from the slab, so an upright one counts. Any other is called flat, and can be tilted, puckered or even three-dimensional. Either may be a saddle. One under which a bond of the slab has parted counts apart, as reacted. Reactions, alloying and defects weren't searched for. But for their difference, the energies are of the lower of flat and heaped, and a positive binding is a gain.", "known_errors": "This method missed our own marks against measurements. In r²SCAN+rVV10, dimers' binding on metals had a median error of 47% (0.09 eV; always guessing the measured median gives 34%), too strong in 6 of 14, with the right sign in 10 of 11 changes over 0.1 eV. Lone atoms' binding, nearly all on metals, had a median error of 26% (0.53 eV; always guessing the measured median gives 15%), too strong in 21 of 26, with the right sign in 48 of 62 changes over 0.1 eV. Whether the flat cluster of six is the lower gave the observed wetting in 50 of 59 pairs, and wrongly said 'wets' in 9 and 'does not wet' in 0, while guessing that metals alone are wetted gets 50. No nitride, silica or passivated face was among these. A search of twice the effort from another seed, on 25 random pairs of this sort, ended over 0.1 eV lower for 8 of 129 structures and as much higher for 1 (by at most 1.2 eV, or 11% of that one's binding against free atoms). It found 6 forms that the first hadn't, and missed 3. With a denser mesh (and a metal one layer thicker) or a wider sheet, the binding per atom of 12 clusters of four against free atoms moved by at most 0.09 eV (2%). Heaped less flat moved by at most 0.11 eV (10% of its mean size), but for one case whose new search missed the lowest heap, by 2.0 eV.", "energies_eV": {"heaped less flat, for the whole cluster (positive if flat is lower)": {"r²SCAN+rVV10": 1.23, "PBEsol": 1.25, "rev-vdW-DF2": 1.2}, "binding per atom, against lone adatoms": {"r²SCAN+rVV10": 1.57, "PBEsol": 1.43, "rev-vdW-DF2": 1.53}, "binding of the last atom, against a lone adatom": {"r²SCAN+rVV10": 2.52, "PBEsol": 2.54, "rev-vdW-DF2": 2.46}, "binding per atom, against free atoms": {"r²SCAN+rVV10": 2.05, "PBEsol": 2.44, "rev-vdW-DF2": 2.32}}, "agreement_on_the_sign": {"heaped less flat, for the whole cluster (positive if flat is lower)": "all 3 methods agree", "binding per atom, against lone adatoms": "all 2 methods agree"}, "structures_in_r²SCAN+rVV10": {"surface_cell_ang": [[14.53, 0.0], [7.27, 12.59]], "flat": {"shape": "planar", "raised_atoms": 0, "distances_between_neighbours_ang": [2.72, 2.73, 2.77], "each_atom's_nearest_in_the_slab_ang": ["S 2.85", "S 3.21", "S 2.81"], "heights_over_the_clean_slab's_highest_atom_but_H_ang": [2.76, 3.06, 2.72], "largest_move_of_a_slab_atom_but_H_ang": 0.13, "bader_charge_e": 0.63, "atoms'_Hirshfeld_moments_muB": [0.0, 0.0, 0.0], "moment_of_the_cell_muB": 0.0, "work_function_eV": 4.52, "binding_within_the_cluster_lifted_off_and_frozen_eV": 5.14, "binding_of_that_frozen_cluster_to_the_slab_eV": 1.01, "distance_to_its_periodic_image_ang": 11.8, "atoms_from_its_middle_ang": ["Sb 0.02 -1.59 -0.09", "Sb 1.34 0.78 0.21", "Sb -1.37 0.81 -0.13"], "nearest_slab_atoms_ang": ["S -1.52 1.14 -2.91", "S 0.26 -1.95 -2.91", "S 2.06 1.15 -2.89"]}, "heaped": {"shape": "planar", "raised_atoms": 1, "distances_between_neighbours_ang": [2.66, 2.66], "each_atom's_nearest_in_the_slab_ang": ["S 2.53", "S 4.19", "S 2.53"], "heights_over_the_clean_slab's_highest_atom_but_H_ang": [2.42, 3.72, 2.42], "largest_move_of_a_slab_atom_but_H_ang": 0.15, "bader_charge_e": 0.58, "atoms'_Hirshfeld_moments_muB": [0.0, 0.0, 0.0], "moment_of_the_cell_muB": 0.0, "work_function_eV": 4.85, "binding_within_the_cluster_lifted_off_and_frozen_eV": 3.94, "binding_of_that_frozen_cluster_to_the_slab_eV": 0.99, "distance_to_its_periodic_image_ang": 9.9, "atoms_from_its_middle_ang": ["Sb -1.18 -2.00 -0.43", "Sb 0.03 -0.02 0.87", "Sb 1.15 2.01 -0.43"], "nearest_slab_atoms_ang": ["S 0.97 1.52 -2.91", "S -0.83 -1.60 -2.91"]}}, "lone_adatom": {"binding_against_the_free_atom_eV": {"r²SCAN+rVV10": 0.48, "PBEsol": 1.01, "rev-vdW-DF2": 0.78}, "in_r²SCAN+rVV10": {"each_atom's_nearest_in_the_slab_ang": ["S 2.43"], "heights_over_the_clean_slab's_highest_atom_but_H_ang": [1.93], "largest_move_of_a_slab_atom_but_H_ang": 0.46, "bader_charge_e": 0.35, "atoms'_Hirshfeld_moments_muB": [0.8], "moment_of_the_cell_muB": 1.0, "highest_filled_and_lowest_empty_level_on_the_mesh_from_the_vacuum_eV": [-5.53, -4.81]}}, "free_atom's_unpaired_electrons": {"r²SCAN+rVV10": 3.0, "PBEsol": 3.0, "rev-vdW-DF2": 3.0, "HSE06+D3(BJ)": 3.0}, "clean_slab_in_r²SCAN+rVV10": {"band_edges_from_the_vacuum_on_a_3x3_mesh_through_Gamma_eV": [-6.71, -5.08]}, "other_runs": "Those of the lone adatom, the clean slab and the other references are in this pair's record of two atoms, and each smaller cluster's in its own.", "run_times": ["relaxations with a learned potential, and not DFT, 4 runs (51 atoms): 1 to 21 s each on one shared H100.", "search for a cluster's structures on the learned potential PET-MAD-S v1.6.0 (51 atoms): 175 s on 8 vCPUs (AMD EPYC).", "search for a cluster's structures on the learned potential PET-OMat-S v1.0.0 (51 atoms): 168 s on 8 vCPUs (Intel Xeon).", "r²SCAN+rVV10 points of a first look at a cluster, in the DFT code, 5 runs (51 atoms): 12 to 18 s each on one H100.", "r²SCAN+rVV10 points of a first look at a cluster (first steps chosen on PET-MAD-S v1.6.0, corrected to them), in the DFT code, 5 runs (51 atoms): 18 to 37 s each on one H100.", "r²SCAN+rVV10 points of a first look at a cluster (first steps chosen on PET-OMat-S v1.0.0, corrected to them), in the DFT code, 3 runs (51 atoms): 16 to 21 s each on one H100.", "r²SCAN+rVV10 points that relax a cluster (first steps chosen on PET-MAD-S v1.6.0, corrected to them), in the DFT code, 3 runs (51 atoms): 16 to 122 s each on one H100.", "r²SCAN+rVV10 points that relax a cluster, with the search for lower states (first steps chosen on PET-MAD-S v1.6.0, corrected to them), in the DFT code, 2 runs (51 atoms): 28 to 36 s each on one H100.", "r²SCAN+rVV10 points that relax a cluster, with the search for lower states (first steps chosen on PET-OMat-S v1.0.0, corrected to them), in the DFT code (51 atoms): 27 s on one H100.", "PBEsol points that relax a cluster, with the search for lower states (first steps chosen on PET-MAD-S v1.6.0, corrected to them), in the DFT code, 2 runs (51 atoms): 22 to 28 s each on one H100.", "rev-vdW-DF2 points that relax a cluster, with the search for lower states (first steps chosen on PET-MAD-S v1.6.0, corrected to them), in the DFT code, 2 runs (51 atoms): 23 to 25 s each on one H100.", "r²SCAN+rVV10 single points of a cluster lifted off its slab, with the search for lower states, in the DFT code, 2 runs (3 atoms): 10 to 11 s each on one H100."]}